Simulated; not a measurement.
{"material": "amorphous Ge₉Ga₈S₄₆.₅Te₃₆.₅", "family": "chalcogenide glasses", "design": {"Ge": 9, "As": 0, "Sb": 0, "Si": 0, "Ga": 8, "chalcogens": {"S": 56, "Te": 44}}, "nominal_atomic_percent": {"Ge": 9, "Ga": 8, "S": 46.48, "Te": 36.52}, "method": "One small cell of this glass, which a learned potential quenched from the melt. r²SCAN-D3 in the DFT code relaxed the atoms without spin, in a cell whose volume the potential had set, and HSE06 was run on the result. A gap lies between a cell's highest filled and lowest empty levels at Γ. The gap without tail states leaves about four orbitals per hundred atoms out of each band. The formation energy is from the elements' crystals, with no correction. The quench is many orders of magnitude faster than any real melt's, and the glass has no hydrogen or pores, so a deposited film may be denser or lighter. This composition may crystallise or unmix when it is really melted. In tests r²SCAN-D3 lowered the potential's resting cells by 20 to 75 meV/atom, so the potential's structures are approximate.", "check_against_measurements": "None of these values has been checked against measurements.", "atoms_in_the_cell": {"Ga": 6, "Ge": 7, "S": 37, "Te": 29}, "shows_crystalline_order": false, "formation_energy_ev_per_atom": -0.156, "r2scan_gap_ev": 0.735, "r2scan_gap_without_tail_states_ev": 1.397, "hse06_gap_ev": 1.043, "hse06_gap_without_tail_states_ev": 1.859, "relaxation": {"converged": true, "steps": 27, "energy_change_ev": -3.945, "largest_force_left_ev_per_angstrom": 0.044}, "structure_from_the_learned_potential": {"cubic_cell_side_angstrom": 13.322, "positions_angstrom": {"Ga": [[12.411, 11.448, 0.815], [13.137, 1.447, 12.492], [1.58, 2.368, 9.076], [0.784, 7.282, 12.439], [3.515, 11.525, 4.148], [5.897, 6.352, 8.39]], "Ge": [[12.68, 4.445, 11.019], [11.352, 11.627, 11.225], [12.899, 8.801, 9.478], [0.234, 11.855, 3.595], [0.127, 6.747, 1.959], [1.203, 10.105, 6.575], [3.72, 4.408, 8.876]], "S": [[1.954, 13.206, 3.991], [11.719, 10.708, 9.2], [4.341, 11.146, 1.992], [12.872, 7.799, 3.906], [1.095, 9.077, 11.065], [0.405, 8.176, 7.473], [12.94, 2.291, 10.313], [7.96, 6.591, 9.356], [12.808, 11.25, 5.673], [5.476, 8.101, 6.967], [2.727, 9.57, 5.054], [0.691, 10.356, 1.993], [1.589, 2.293, 0.285], [8.085, 6.188, 3.904], [2.067, 7.341, 1.076], [11.174, 4.233, 12.714], [11.225, 4.585, 3.626], [9.963, 0.004, 10.795], [11.122, 2.211, 13.223], [4.212, 6.293, 9.962], [3.573, 2.549, 10.113], [1.318, 5.27, 11.52], [5.207, 12.523, 5.34], [8.53, 12.84, 0.693], [2.134, 11.036, 8.451], [12.103, 7.236, 0.268], [2.846, 12.809, 7.728], [11.081, 8.682, 3.36], [5.451, 4.295, 7.472], [1.627, 4.434, 8.034], [1.246, 0.755, 7.515], [11.316, 7.302, 10.128], [10.737, 10.413, 12.996], [11.928, 12.93, 2.472], [0.004, 12.448, 12.159], [11.867, 5.551, 9.203], [11.669, 1.258, 5.155]], "Te": [[6.22, 6.327, 12.738], [2.545, 6.177, 4.877], [3.219, 12.581, 11.531], [10.003, 9.204, 5.494], [7.184, 1.236, 8.256], [5.383, 6.155, 4.319], [7.927, 9.358, 1.709], [13.313, 4.185, 2.488], [5.833, 0.107, 11.058], [9.346, 13.055, 5.029], [2.34, 3.429, 5.204], [4.169, 2.288, 3.414], [8.523, 4.32, 9.845], [5.099, 4.547, 2.097], [8.877, 6.734, 6.049], [7.841, 2.056, 5.336], [8.713, 7.071, 0.312], [6.2, 9.973, 8.282], [6.817, 0.822, 1.635], [2.949, 0.314, 0.766], [6.871, 3.702, 11.956], [5.222, 8.9, 2.147], [7.114, 11.179, 4.876], [7.027, 11.209, 12.259], [11.483, 2.613, 7.033], [5.482, 9.253, 10.892], [8.459, 2.8, 2.631], [9.334, 12.887, 8.456], [12.024, 5.097, 5.867]]}}, "structure_relaxed_by_dft": {"cubic_cell_side_angstrom": 13.322, "positions_angstrom": {"Ga": [[12.477, 11.443, 0.803], [12.905, 1.413, 12.355], [1.528, 2.491, 8.941], [0.761, 7.327, 12.479], [3.57, 11.841, 4.429], [6.173, 6.072, 8.29]], "Ge": [[12.695, 4.524, 11.063], [11.171, 11.579, 11.286], [12.905, 8.898, 9.539], [0.293, 11.929, 3.482], [0.326, 6.77, 1.974], [1.225, 10.234, 6.58], [3.802, 4.367, 8.709]], "S": [[1.923, 0.025, 3.974], [11.544, 10.672, 9.274], [4.439, 11.578, 2.27], [12.994, 7.868, 3.863], [1.033, 9.167, 11.177], [0.426, 8.328, 7.525], [12.878, 2.45, 10.19], [8.219, 5.753, 9.293], [12.847, 11.243, 5.518], [6.54, 7.741, 6.735], [2.874, 9.787, 5.166], [0.803, 10.412, 1.938], [1.472, 2.216, 13.246], [8.319, 5.647, 4.256], [2.202, 7.315, 0.971], [11.359, 4.229, 12.893], [11.375, 4.649, 3.559], [9.519, 12.984, 11.015], [10.827, 2.227, 12.746], [4.35, 6.332, 9.61], [3.526, 2.584, 9.974], [1.328, 5.364, 11.469], [5.302, 12.747, 5.636], [7.872, 12.324, 2.39], [1.997, 11.26, 8.426], [12.157, 7.149, 0.393], [2.733, 12.997, 7.64], [11.11, 8.659, 3.255], [5.472, 4.176, 7.224], [1.747, 4.508, 7.821], [1.115, 0.924, 7.391], [11.218, 7.427, 9.943], [10.851, 10.273, 13.026], [11.975, 12.981, 2.411], [13.155, 12.485, 12.028], [11.777, 5.579, 9.263], [11.883, 1.593, 5.369]], "Te": [[5.987, 6.332, 12.225], [2.605, 6.42, 4.822], [3.609, 12.568, 11.644], [10.102, 9.279, 5.344], [7.379, 1.719, 8.202], [4.968, 5.965, 3.266], [7.662, 9.41, 1.685], [0.189, 4.1, 2.512], [6.257, 13.129, 11.559], [9.798, 0.249, 5.28], [1.637, 3.861, 5.082], [4.711, 2.016, 3.734], [8.484, 3.549, 10.121], [4.09, 3.85, 1.759], [9.151, 6.666, 6.095], [8.142, 2.409, 5.044], [7.69, 6.598, 1.153], [7.363, 9.857, 7.684], [6.496, 0.811, 1.787], [2.622, 0.247, 0.75], [6.496, 3.369, 12.069], [4.936, 9.242, 2.094], [7.135, 11.227, 5.252], [7.257, 10.396, 11.907], [11.459, 3.14, 7.108], [4.955, 9.138, 11.861], [8.418, 2.789, 2.285], [9.534, 13.3, 8.314], [11.993, 5.563, 5.697]]}}, "run_times": ["a learned potential's quench at 0.5 K/ps in LAMMPS, 4 melts to a run, 4 runs (400 atoms): 4,258 to 5,428 s each on 4 vCPUs (AMD EPYC, Intel Xeon).", "a learned potential's quench of 6 small cells in LAMMPS (79 atoms): 326 s on 4 vCPUs (AMD EPYC).", "r²SCAN-D3 relaxation, 6 runs (79 to 83 atoms): 118 to 317 s each on 16 vCPUs (AMD EPYC, Intel Xeon).", "r²SCAN-D3 single point, 6 runs (79 to 83 atoms): 8 to 37 s each on 16 vCPUs (AMD EPYC, Intel Xeon).", "HSE06 single point, 6 runs (79 to 83 atoms): 19 to 37 s each on 16 vCPUs (AMD EPYC, Intel Xeon)."]}